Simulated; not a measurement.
{"material": "P6₃/mmc InGaO₃(0001) on P6₃/mmc InSe(0001)", "family": "junctions of semiconductors and insulators", "design": {"substrate": "InSe", "film": "InGaO3", "fit": 1}, "method": "One abrupt interface between two stoichiometric slabs in vacuum, at 0 K, with the film strained to the substrate. Indices are on the axes of each space group's standard setting. Each crystal was relaxed beforehand in r²SCAN+rVV10 in VASP. The learned potential PET-MAD ranked its faces and endings, and with D3 chose the arrangement, and but for magnetic metals and some other magnets set the film's thinning and inner displacements and each slab's far face, which DFT holds as they are. r²SCAN+rVV10 in our DFT code (PAW, 480 eV, dipole correction) relaxed up to 6 Å on each side of the interface, and the same atoms of each slab alone, for up to three pairs of endings. The values are those of the pair with the highest work of separation less the cost of its two cuts, which is the potential's less what the bare slabs gain in DFT. Band edges are those of the unstrained bulk crystals in HSE06, plus any spin–orbit shift from r²SCAN in VASP, lined up by the atoms' potentials in each slab's middle, and followed to the interface along any field there.", "check_against_measurements": {"summary": "The valence offsets were compared with published measurements on 103 pairs, whatever face was measured, and the conduction offsets on 40, many of them derived from measured gaps. They were 0.91 and 0.93 eV off (root mean square). Half of the valence offsets were within 0.38 eV, but 19 missed by over 1 eV, and the worst by 3.9 eV. Sorted afterwards, those with a face that is said to be made neutral by a partly filled plane, or with a warning of a field, did no better than predicting no change, and those with a gap of over 6 eV were about 1.2 eV off. The work and the dipole are unchecked. About a fifth of the library was added after this comparison: most of its magnets, ordered alloys and semimetals, every crystal of over 24 atoms, and those with Pr, Nd or a noble gas.", "properties": {"valence offset": {"bar": "missed, with a mean error in a change of 0.92 eV, against a bar of 0.35 and 1.76 for predicting no change", "least_change_taken_as_resolved": "0.95 eV"}, "conduction offset": {"bar": "missed, with a mean error in a change of 0.70 eV, against a bar of 0.35 and 1.42 for predicting no change", "least_change_taken_as_resolved": "0.95 eV"}}}, "warnings": ["Nothing tests how far the two crystals would react in time, or whether this interface could be grown. Other faces, endings or oxygen contents can give very different values."], "caution": "Some of these results are doubtful; see the notes after them.", "substrate": {"formula": "InSe", "space_group": "P6_3/mmc", "lattice_lengths_A": [4.026, 4.026, 16.911], "face": "(0001)", "cells_in_the_ending": 1, "outer_planes_before_relaxing": "Se, In at 1.3 Å", "on_the_relaxed_bare_face": "each element's outermost atom lies at a depth of 0.0 Å for Se and 1.3 Å for In", "hse06_gap_eV": 1.12, "r2scan_rvv10_gap_without_spin_orbit_coupling_eV": 0.81, "spin_orbit_coupling_included": true, "bare_ionisation_energy_eV": 5.69, "bare_electron_affinity_eV": 4.57}, "film": {"formula": "InGaO3", "space_group": "P6_3/mmc", "lattice_lengths_A": [3.322, 3.322, 12.027], "face": "(0001)", "cells_in_the_ending": 2, "outer_planes_before_relaxing": "GaO, O₂ at 2.0 Å", "on_the_relaxed_bare_face": "each element's outermost atom lies at a depth of 0.0 Å for O, 0.6 Å for Ga and 3.4 Å for In", "note": "The lattice lengths are the unstrained crystal's, and the bare levels the strained film's.", "hse06_gap_eV": 3.3, "r2scan_rvv10_gap_without_spin_orbit_coupling_eV": 2.19, "spin_orbit_coupling_included": true, "bare_ionisation_energy_eV": 7.6, "bare_electron_affinity_eV": 4.31}, "fit": "4 cells of InGaO₃(0001) on 3 of InSe(0001), with [2-1-10] along [1-100], in 42.1 Å² and 96 atoms; the film is strained by +5.0% and +5.0% in the plane and −4.6% along its normal", "values": {"valence_offset_eV": -1.3, "conduction_offset_eV": 0.87, "work_of_separation_J_per_m2": 0.29, "shortest_distance_across_A": 3.03, "interface_dipole_eV": 0.61, "alignment": "straddling (type I), with the lower conduction edge in InSe and the higher valence edge in InSe"}, "standard_errors": {}, "definitions": {"valence_offset_eV": "The film's valence edge less the substrate's.", "conduction_offset_eV": "The film's conduction edge less the substrate's.", "work_of_separation_J_per_m2": "The energy to part the interface into two relaxed slabs, with the film still strained.", "shortest_distance_across_A": "The shortest distance between an atom of the substrate and one of the film.", "interface_dipole_eV": "How far joining raises the film's levels against the substrate's, from where a common vacuum level puts them."}, "search": ["the learned potential PET-MAD, with D3's dispersion, relaxed 32 placings, and has a work of separation of 0.28 J/m² for this one", "InSe ends, before relaxing and in one cell of its face, in Se, In at 1.3 Å", "InGaO₃(0001) is made neutral by a partly filled outer plane, and ends, before relaxing and in 2 cells of its face, in GaO, O₂ at 2.0 Å"], "other_endings": [], "bonding": "shortest distance across 3.03 Å (O–Se, the film's atom first); contacts within 1.17 times their covalent radii and 0.7 Å of both atoms' shortest: none", "structure": {"cell_A": [[0.0, 6.973, 0.0], [-6.038, -3.486, 0.0], [0.0, 0.0, 57.6]], "symbols": "Se In In Se Se In In Se Se In In Se Se In In Se Se In In Se Se In In Se Se In In Se Se In In Se Se In In Se Ga O O O In In O O Ga O Ga O O O In In O O Ga O Ga O O O In In O O O Ga Ga O O O In In O O Ga O Ga O O O In In O O Ga O Ga O O O In In O O O Ga", "substrate_atoms": 36, "positions_from_the_learned_potential_A": [[-4.02, 2.33, 7.3], [-2.01, 1.17, 8.57], [-2.01, 1.16, 11.36], [-4.03, 2.32, 12.63], [-2.01, 1.16, 15.76], [-4.03, 2.32, 17.03], [-4.03, 2.32, 19.82], [-2.01, 1.16, 21.09], [-4.03, 2.32, 24.22], [-2.02, 1.17, 25.49], [-2.03, 1.18, 28.29], [-4.04, 2.32, 29.58], [-6.03, -1.16, 7.3], [-4.02, -2.32, 8.57], [-4.03, -2.32, 11.36], [-6.04, -1.16, 12.63], [-4.03, -2.32, 15.76], [-6.04, -1.16, 17.03], [-6.04, -1.16, 19.82], [-4.03, -2.32, 21.09], [-6.04, -1.16, 24.22], [-4.03, 4.64, 25.48], [-4.07, 4.6, 28.26], [-6.03, -1.17, 29.55], [-2.01, -1.16, 7.3], [-6.03, 1.17, 8.57], [-6.04, 1.16, 11.36], [-2.01, 5.81, 12.63], [-6.04, 1.16, 15.76], [-2.01, 5.81, 17.03], [-2.01, 5.81, 19.82], [-6.04, 1.16, 21.09], [-2.01, 5.81, 24.22], [-6.03, 1.16, 25.48], [-6.01, 1.13, 28.28], [-2.04, 5.8, 29.43], [-3.33, 0.61, 49.68], [-3.37, -1.13, 50.3], [-0.02, 2.36, 47.74], [-3.1, 0.61, 47.88], [-0.98, 4.1, 46.86], [-4.11, -1.13, 46.75], [-5.03, -2.87, 45.83], [-2.09, -1.13, 45.89], [-5.07, -2.87, 43.95], [-1.05, 4.1, 43.95], [-2.05, -1.13, 43.95], [-4.07, -1.13, 43.95], [-5.07, -2.88, 42.05], [-2.05, -1.13, 42.05], [-1.05, 4.1, 41.08], [-4.07, -1.13, 41.08], [-0.04, 2.36, 40.12], [-3.06, 0.61, 40.12], [-0.04, 2.36, 38.21], [-1.05, 4.1, 38.21], [-3.06, 0.61, 38.21], [-4.07, -1.13, 38.21], [-0.08, 2.35, 36.34], [-3.02, 0.61, 36.28], [-1.0, 4.1, 35.42], [-4.13, -1.13, 35.31], [-5.1, -2.87, 34.42], [-2.01, -1.14, 34.27], [-1.64, 4.07, 31.89], [-1.74, 5.83, 32.48], [-3.33, 4.1, 49.68], [-3.37, 2.35, 50.3], [-0.02, 5.84, 47.74], [-3.1, 4.1, 47.88], [-0.98, 0.61, 46.86], [-4.11, 2.36, 46.75], [-5.03, 0.61, 45.83], [-2.09, 2.35, 45.89], [-5.07, 0.61, 43.95], [-1.05, 0.61, 43.95], [-2.05, 2.36, 43.95], [-4.07, 2.36, 43.95], [-5.07, 0.61, 42.05], [-2.05, 2.35, 42.05], [-1.05, 0.61, 41.08], [-4.07, 2.36, 41.08], [-0.04, 5.84, 40.12], [-3.06, 4.1, 40.12], [-0.04, 5.84, 38.21], [-1.05, 0.61, 38.21], [-3.06, 4.1, 38.21], [-4.07, 2.36, 38.21], [-0.09, 5.84, 36.34], [-3.02, 4.1, 36.28], [-1.0, 0.61, 35.42], [-4.13, 2.36, 35.31], [-5.1, 0.61, 34.42], [-2.01, 2.35, 34.3], [-1.65, 0.62, 31.88], [-1.71, 2.34, 32.52]], "relaxed_positions_A": [[-4.02, 2.33, 7.3], [-2.01, 1.17, 8.57], [-2.01, 1.16, 11.36], [-4.03, 2.32, 12.63], [-2.01, 1.16, 15.76], [-4.03, 2.32, 17.03], [-4.03, 2.32, 19.82], [-2.01, 1.16, 21.09], [-4.03, 2.32, 24.22], [-2.01, 1.17, 25.5], [-2.02, 1.2, 28.29], [-4.03, 2.32, 29.59], [-6.03, -1.16, 7.3], [-4.02, -2.32, 8.57], [-4.03, -2.32, 11.36], [-6.04, -1.16, 12.63], [-4.03, -2.32, 15.76], [-6.04, -1.16, 17.03], [-6.04, -1.16, 19.82], [-4.03, -2.32, 21.09], [-6.04, -1.16, 24.22], [-4.03, 4.64, 25.48], [-4.06, 4.6, 28.26], [-6.02, -1.17, 29.56], [-2.01, -1.16, 7.3], [-6.03, 1.17, 8.57], [-6.04, 1.16, 11.36], [-2.01, 5.81, 12.63], [-6.04, 1.16, 15.76], [-2.01, 5.81, 17.03], [-2.01, 5.81, 19.82], [-6.04, 1.16, 21.09], [-2.01, 5.81, 24.22], [-6.03, 1.16, 25.49], [-6.01, 1.13, 28.28], [-2.03, 5.8, 29.43], [-3.33, 0.61, 49.65], [-3.38, -1.14, 50.27], [-0.02, 2.35, 47.7], [-3.11, 0.61, 47.85], [-0.98, 4.09, 46.83], [-4.11, -1.14, 46.72], [-5.03, -2.88, 45.8], [-2.1, -1.14, 45.86], [-5.08, -2.88, 43.92], [-1.05, 4.09, 43.92], [-2.06, -1.14, 43.92], [-4.07, -1.14, 43.92], [-5.08, -2.88, 42.02], [-2.06, -1.14, 42.02], [-1.05, 4.09, 41.05], [-4.07, -1.14, 41.05], [-0.05, 2.35, 40.09], [-3.06, 0.61, 40.09], [-0.05, 2.35, 38.18], [-1.05, 4.09, 38.18], [-3.07, 0.61, 38.18], [-4.07, -1.14, 38.18], [-0.09, 2.35, 36.31], [-3.03, 0.6, 36.25], [-1.01, 4.09, 35.4], [-4.14, -1.14, 35.28], [-5.11, -2.88, 34.4], [-2.01, -1.14, 34.25], [-1.63, 4.07, 31.88], [-1.73, 5.83, 32.46], [-3.33, 4.09, 49.65], [-3.38, 2.35, 50.27], [-0.02, 5.84, 47.7], [-3.11, 4.09, 47.85], [-0.98, 0.61, 46.83], [-4.11, 2.35, 46.72], [-5.03, 0.61, 45.8], [-2.1, 2.35, 45.86], [-5.08, 0.61, 43.92], [-1.05, 0.61, 43.92], [-2.06, 2.35, 43.92], [-4.07, 2.35, 43.92], [-5.08, 0.6, 42.02], [-2.06, 2.35, 42.02], [-1.05, 0.61, 41.05], [-4.07, 2.35, 41.05], [-0.05, 5.84, 40.09], [-3.06, 4.09, 40.09], [-0.05, 5.84, 38.18], [-1.05, 0.61, 38.18], [-3.07, 4.09, 38.18], [-4.07, 2.35, 38.18], [-0.09, 5.84, 36.31], [-3.03, 4.1, 36.25], [-1.01, 0.61, 35.4], [-4.14, 2.35, 35.28], [-5.11, 0.61, 34.4], [-2.01, 2.35, 34.28], [-1.64, 0.62, 31.88], [-1.69, 2.35, 32.51]], "largest_force_eV_per_A": 0.019}, "notes_on_the_results": {"warnings": ["In the slab of InGaO₃, the elements' potentials have shifted from the bulk's by amounts that differ by 0.37 eV, and their mean places its edges.", "InGaO₃'s bare levels, and so the dipole, are those of its partly filled plane, and may be far from a real surface's. So may the line-up, where the crystals hardly bond."]}, "run_times": ["structure search with the learned potential PET-MAD and D3 (96 atoms): 126 s on 16 vCPUs (Intel Xeon).", "r²SCAN+rVV10 potentials and edges of a bulk crystal in our DFT code, 2 runs (8 to 10 atoms): 6 to 8 s each on 16 vCPUs (AMD EPYC, Intel Xeon).", "HSE06 band edges of a bulk crystal in our DFT code, 2 runs (8 to 10 atoms): 8 to 14 s each on 16 vCPUs (AMD EPYC, Intel Xeon).", "r²SCAN+rVV10 relaxation of a slab in our DFT code, 3 runs (36 to 96 atoms): 43 to 411 s each on 16 vCPUs (Intel Xeon).", "r²SCAN+rVV10 single point of a slab in our DFT code, 3 runs (36 to 96 atoms): 47 to 227 s each on 16 vCPUs (Intel Xeon)."]}